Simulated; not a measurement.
{"material": "I4/mmm WSi₂(110) on P-3m1 La₂O₃(0001)", "family": "metals on semiconductors and insulators", "design": {"substrate": "La2O3", "film": "WSi2", "fit": 1}, "method": "One abrupt interface between two stoichiometric slabs in vacuum, at 0 K, with the film strained to the substrate. Indices are on the axes of each space group's standard setting. Each crystal was relaxed beforehand in r²SCAN+rVV10 in VASP. The learned potential PET-MAD ranked its faces and endings, and with D3 chose the arrangement, and but for magnetic metals and some other magnets set the film's thinning and inner displacements and each slab's far face, which DFT holds as they are. r²SCAN+rVV10 in our DFT code (PAW, 480 eV, dipole correction) relaxed up to 6 Å on each side of the interface, and the same atoms of each slab alone, for up to three pairs of endings. The values are those of the pair with the highest work of separation less the cost of its two cuts, which is the potential's less what the bare slabs gain in DFT. Band edges are those of the unstrained bulk crystals in HSE06, plus any spin–orbit shift from r²SCAN in VASP, lined up by the atoms' potentials in each slab's middle, and followed to the interface along any field there.", "check_against_measurements": {"summary": "The barriers were compared with published measurements on 249 pairs, whatever face was measured and with a pair's two barriers related by its measured gap, and were 0.45 eV off for electrons and 0.53 for holes (root mean square), with the largest misses on wide gaps. Their differences between two substrates under one metal beat predicting none, though for electrons only narrowly without the gaps of over 5 eV, but those between two metals on one substrate didn't: they were 0.44 eV off against 0.38, though 70% of those measured at 0.2 eV or more had the right sign. The works were compared with those of 62 pairs, mostly from liquid drops on ceramics or glass and then raised by 28% (the median by which the solid metals' calculated surface energies exceed their liquids' measured surface tensions), and were 0.76 J/m² too high on average, most of all on nitrides, SiC and diamond, and their differences were worse than predicting none (1.04 against 0.54 J/m²). The dipole is unchecked. Where two metals' barriers were calculated to differ by 0.65 eV or more, the measured difference was typically a third of that, so a ranking of metals is the calculation's, and may not hold in real contacts. The 25 electron barriers that were calculated at 0.6 eV or less, with 1.5 eV or more for holes, were 0.5 eV too low on average. About a fifth of the library was added after this comparison: most of its magnets, ordered alloys and semimetals, every crystal of over 24 atoms, and those with Pr, Nd or a noble gas. Eleven electron barriers with those metals, seven of them Cr's, were then 0.77 eV off, or 0.43 without Cr on BN, which was 2.2 eV too low. Three more were stopped unfinished.", "properties": {"electron barrier": {"bar": "missed, with an error in a change of substrate of 0.63 eV, against a bar of 0.40 and 1.31 for predicting no change", "least_change_taken_as_resolved": "0.65 eV"}, "hole barrier": {"bar": "missed, with an error in a change of substrate of 0.80 eV, against a bar of 0.40 and 1.71 for predicting no change", "least_change_taken_as_resolved": "0.8 eV"}}, "failed": {"a barrier's change between two metals on one substrate": "an error of 0.44 eV, against a bar of 0.40 and 0.38 for predicting no change", "work of separation": "an error in a change of 1.04 J/m², against a bar of 0.45 and 0.54 for predicting no change"}}, "known_limit": "Against measurements of liquid metals on crystals with a gap, this method's works of separation did worse than predicting no change. They are those of ideal, clean faces, and can be many times the measured ones, above all on diamond, SiC and nitrides.", "warnings": ["Nothing tests how far the two crystals would react in time, or whether this interface could be grown. Other faces, endings or oxygen contents can give very different values."], "caution": "Some of these results are doubtful; see the notes after them.", "substrate": {"formula": "La2O3", "space_group": "P-3m1", "lattice_lengths_A": [3.924, 3.924, 6.077], "face": "(0001)", "cells_in_the_ending": 1, "outer_planes_before_relaxing": "O, La at 0.7 Å, O at 2.1 Å", "on_the_relaxed_bare_face": "each element's outermost atom lies at a depth of 0.0 Å for O and 0.6 Å for La", "hse06_gap_eV": 5.27, "r2scan_rvv10_gap_without_spin_orbit_coupling_eV": 4.18, "spin_orbit_coupling_included": true, "bare_ionisation_energy_eV": 6.37, "bare_electron_affinity_eV": 1.09}, "film": {"formula": "WSi2", "space_group": "I4/mmm", "lattice_lengths_A": [3.204, 3.204, 7.795], "face": "(110)", "cells_in_the_ending": 1, "outer_planes_before_relaxing": "WSi₂, WSi₂ at 2.3 Å", "on_the_relaxed_bare_face": "each element's outermost atom lies at a depth of 0.0 Å for Si and 0.1 Å for W", "note": "The lattice lengths are the unstrained crystal's, and the bare levels the strained film's.", "bare_work_function_eV": 4.31}, "fit": "3 cells of WSi₂(110) on 4 of La₂O₃(0001), with [3-3-1] along [11-20], in 53.3 Å² and 114 atoms; the film is strained by +0.7% and +0.0% in the plane and +0.0% along its normal", "values": {"electron_barrier_eV": 1.96, "hole_barrier_eV": 3.32, "work_of_separation_J_per_m2": 1.15, "shortest_distance_across_A": 2.03, "interface_dipole_eV": 1.26}, "standard_errors": {}, "definitions": {"electron_barrier_eV": "The substrate's conduction edge less the Fermi level.", "hole_barrier_eV": "The Fermi level less the substrate's valence edge.", "work_of_separation_J_per_m2": "The energy to part the interface into two relaxed slabs, with the film still strained.", "shortest_distance_across_A": "The shortest distance between an atom of the substrate and one of the film.", "interface_dipole_eV": "How far joining raises the film's levels against the substrate's, from where a common vacuum level puts them."}, "search": ["the learned potential PET-MAD, with D3's dispersion, relaxed 32 placings, and has a work of separation of 1.63 J/m² for this one", "La₂O₃ ends, before relaxing and in one cell of its face, in O, La at 0.7 Å, O at 2.1 Å", "WSi₂ ends, before relaxing and in one cell of its face, in WSi₂, WSi₂ at 2.3 Å"], "other_endings": [], "bonding": "shortest distance across 2.03 Å (W–O, the film's atom first); contacts within 1.17 times their covalent radii and 0.7 Å of both atoms' shortest: W–O 5.6 per nm² at 2.03–2.35 Å, Si–La 15.0 per nm² at 3.05–3.69 Å", "structure": {"cell_A": [[7.848, 0.0, 0.0], [-3.924, 6.797, 0.0], [0.0, 0.0, 43.2]], "symbols": "O La O La O O La O La O O La O La O O La O La O O La O La O O La O La O O La O La O O La O La O O La O La O O La O La O O La O La O O La O La O W Si Si W Si Si W Si Si W Si Si W Si Si W Si Si W Si Si W Si Si W Si Si W Si Si W Si Si W Si Si W Si Si W Si Si W Si Si W Si Si W Si Si W Si Si", "substrate_atoms": 60, "positions_from_the_learned_potential_A": [[-0.0, 2.26, 6.51], [1.96, 1.13, 7.14], [0.0, 0.01, 8.68], [-0.0, 2.26, 10.17], [1.96, 1.13, 10.84], [-0.0, 2.27, 12.61], [1.96, 1.13, 13.27], [0.0, 0.0, 14.76], [-0.0, 2.27, 16.25], [1.96, 1.13, 16.91], [0.0, 2.28, 18.58], [1.91, 1.18, 19.33], [0.27, 0.35, 20.8], [-0.07, 2.27, 22.5], [2.21, 1.52, 23.34], [-1.96, 5.66, 6.51], [-0.0, 4.53, 7.14], [-1.96, 3.4, 8.68], [-1.96, 5.66, 10.17], [0.0, 4.53, 10.84], [-1.96, 5.66, 12.61], [-0.0, 4.53, 13.27], [5.89, 3.4, 14.76], [-1.96, 5.66, 16.25], [-0.0, 4.53, 16.91], [-1.96, 5.66, 18.77], [-0.02, 4.46, 19.34], [6.07, 2.9, 20.95], [-2.43, 5.97, 22.61], [-0.67, 4.5, 23.29], [3.92, 2.26, 6.51], [5.88, 1.13, 7.14], [3.93, 0.01, 8.68], [3.92, 2.26, 10.17], [5.89, 1.13, 10.84], [3.92, 2.27, 12.61], [5.89, 1.13, 13.27], [3.92, -0.0, 14.76], [3.92, 2.27, 16.25], [5.89, 1.13, 16.91], [3.93, 2.32, 18.82], [5.94, 1.11, 19.36], [4.17, 0.08, 21.18], [4.08, 2.25, 22.34], [7.11, 0.07, 23.37], [1.96, 5.66, 6.51], [3.92, 4.53, 7.14], [1.96, 3.4, 8.68], [1.96, 5.66, 10.17], [3.93, 4.53, 10.84], [1.96, 5.66, 12.61], [3.92, 4.53, 13.27], [1.96, 3.4, 14.76], [1.96, 5.66, 16.25], [3.92, 4.53, 16.91], [1.96, 5.6, 18.76], [3.93, 4.57, 19.41], [1.43, 3.4, 21.0], [1.61, 5.39, 22.5], [3.79, 4.47, 21.94], [-2.88, 5.53, 36.53], [3.64, 3.24, 36.68], [2.36, 1.02, 36.69], [3.0, 2.13, 34.33], [-2.24, 6.66, 34.41], [4.31, 4.4, 34.41], [-2.89, 5.53, 32.13], [3.65, 3.25, 32.13], [2.35, 1.01, 32.13], [3.0, 2.13, 29.88], [-2.24, 6.65, 29.9], [4.31, 4.4, 29.91], [-2.89, 5.51, 27.67], [3.65, 3.26, 27.62], [2.36, 1.02, 27.65], [-0.88, 4.42, 25.36], [-2.22, 6.63, 25.55], [4.32, 4.39, 25.37], [1.04, 3.26, 36.53], [-0.29, 0.98, 36.68], [2.36, 5.55, 36.69], [3.0, 6.66, 34.33], [1.69, 4.4, 34.41], [0.38, 2.13, 34.41], [1.03, 3.26, 32.13], [-0.28, 0.99, 32.13], [2.35, 5.54, 32.13], [2.99, 6.66, 29.88], [1.68, 4.39, 29.91], [0.39, 2.14, 29.91], [1.03, 3.28, 27.68], [-0.28, 0.98, 27.66], [2.35, 5.54, 27.63], [2.92, 2.09, 25.42], [1.73, 4.37, 25.45], [0.36, 2.16, 25.55], [4.96, 1.0, 36.53], [-0.29, 5.51, 36.68], [-1.56, 3.29, 36.69], [-0.93, 4.4, 34.33], [5.61, 2.13, 34.41], [0.38, 6.66, 34.41], [4.96, 1.0, 32.13], [-0.28, 5.52, 32.13], [-1.58, 3.27, 32.13], [-0.93, 4.4, 29.88], [5.61, 2.13, 29.89], [0.39, 6.67, 29.89], [4.96, 1.01, 27.62], [-0.27, 5.52, 27.61], [-1.58, 3.28, 27.6], [3.05, 6.69, 25.4], [5.55, 2.13, 25.33], [0.42, 6.71, 25.38]], "relaxed_positions_A": [[-0.0, 2.26, 6.51], [1.96, 1.13, 7.14], [0.0, 0.01, 8.68], [-0.0, 2.26, 10.17], [1.96, 1.13, 10.84], [0.0, 2.27, 12.61], [1.96, 1.13, 13.27], [0.0, 0.0, 14.76], [0.0, 2.27, 16.25], [1.96, 1.13, 16.91], [0.0, 2.29, 18.58], [1.91, 1.18, 19.35], [0.17, 0.33, 20.74], [-0.06, 2.27, 22.48], [2.17, 1.42, 23.32], [-1.96, 5.66, 6.51], [-0.0, 4.53, 7.14], [-1.96, 3.4, 8.68], [-1.96, 5.66, 10.17], [0.0, 4.53, 10.84], [-1.96, 5.66, 12.61], [0.0, 4.53, 13.27], [5.89, 3.4, 14.76], [-1.96, 5.66, 16.25], [0.0, 4.53, 16.91], [-1.96, 5.66, 18.77], [-0.03, 4.46, 19.36], [6.06, 2.97, 20.94], [-2.35, 5.93, 22.55], [-0.56, 4.53, 23.27], [3.92, 2.26, 6.51], [5.88, 1.13, 7.14], [3.93, 0.01, 8.68], [3.92, 2.26, 10.17], [5.89, 1.13, 10.84], [3.92, 2.27, 12.61], [5.89, 1.13, 13.27], [3.92, 0.0, 14.76], [3.92, 2.27, 16.25], [5.89, 1.13, 16.91], [3.92, 2.32, 18.8], [5.94, 1.12, 19.37], [4.08, 0.07, 21.14], [4.0, 2.29, 22.33], [7.16, 0.08, 23.36], [1.96, 5.66, 6.51], [3.92, 4.53, 7.14], [1.96, 3.4, 8.68], [1.96, 5.66, 10.17], [3.93, 4.53, 10.84], [1.96, 5.66, 12.61], [3.92, 4.53, 13.27], [1.96, 3.4, 14.76], [1.96, 5.66, 16.25], [3.92, 4.53, 16.91], [1.96, 5.6, 18.77], [3.93, 4.57, 19.43], [1.49, 3.33, 20.99], [1.66, 5.45, 22.46], [3.79, 4.5, 21.93], [-2.87, 5.51, 36.58], [3.66, 3.23, 36.73], [2.38, 1.01, 36.74], [3.02, 2.12, 34.39], [-2.22, 6.65, 34.46], [4.33, 4.38, 34.46], [-2.87, 5.51, 32.19], [3.67, 3.24, 32.19], [2.37, 0.99, 32.19], [3.02, 2.11, 29.91], [-2.22, 6.64, 29.93], [4.33, 4.38, 29.94], [-2.87, 5.5, 27.67], [3.68, 3.25, 27.65], [2.38, 1.0, 27.66], [-0.86, 4.38, 25.34], [-2.2, 6.62, 25.52], [4.35, 4.38, 25.35], [1.06, 3.25, 36.58], [-0.27, 0.96, 36.73], [2.38, 5.54, 36.74], [3.02, 6.65, 34.39], [1.71, 4.38, 34.46], [0.4, 2.12, 34.46], [1.05, 3.25, 32.19], [-0.26, 0.97, 32.19], [2.37, 5.52, 32.19], [3.02, 6.65, 29.92], [1.71, 4.38, 29.94], [0.4, 2.12, 29.94], [1.05, 3.26, 27.69], [-0.27, 0.96, 27.67], [2.37, 5.51, 27.64], [2.95, 2.07, 25.43], [1.76, 4.33, 25.44], [0.41, 2.13, 25.55], [4.98, 0.98, 36.58], [-0.27, 5.49, 36.73], [-1.54, 3.27, 36.74], [-0.91, 4.38, 34.39], [5.63, 2.12, 34.46], [0.4, 6.65, 34.46], [4.98, 0.98, 32.19], [-0.26, 5.5, 32.19], [-1.56, 3.26, 32.19], [-0.91, 4.38, 29.91], [5.63, 2.11, 29.93], [0.4, 6.65, 29.92], [4.99, 0.98, 27.63], [-0.25, 5.5, 27.61], [-1.57, 3.24, 27.61], [3.07, 6.66, 25.36], [5.55, 2.12, 25.3], [0.44, 6.69, 25.38]], "largest_force_eV_per_A": 0.034}, "notes_on_the_results": {"warnings": ["The joined cell has rearranged, moving an atom of O in La₂O₃ by 1.7 Å, and another search could end elsewhere."]}, "run_times": ["structure search with the learned potential PET-MAD and D3 (114 atoms): 213 s on 16 vCPUs (AMD EPYC).", "r²SCAN+rVV10 potentials and edges of a bulk crystal in our DFT code (5 atoms): 6 s on 16 vCPUs (AMD EPYC).", "HSE06 band edges of a bulk crystal in our DFT code (5 atoms): 7 s on 16 vCPUs (AMD EPYC).", "r²SCAN+rVV10 relaxation of a slab in our DFT code, 3 runs (54 to 114 atoms): 77 to 537 s each on 16 vCPUs (AMD EPYC).", "r²SCAN+rVV10 single point of a slab in our DFT code, 3 runs (54 to 114 atoms): 45 to 654 s each on 16 vCPUs (AMD EPYC, Intel Xeon)."]}